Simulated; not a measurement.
{"formula": "V5Ge2Si", "space_group": "I4/mcm", "property": "magnetic ordering temperature, exchange couplings and magnons", "method": {"name": "r²SCAN linear response, with a classical Monte Carlo", "program": "The DFT code and UppASD 6.0.2"}, "notes": ["The spins are turned slightly, with all the electrons free to relax, and the energy is mapped on E = −Σ J e·e over pairs of unit vectors, so a positive J favours parallel spins.", "The Curie–Weiss temperature is much rougher than an ordering temperature, and can have the wrong sign where couplings compete.", "A coupling's neighbours are the number of such pairs that an atom of its first site has, on average.", "An element's sites are numbered as they come in the structure."], "caution": "Some of these results are doubtful; see the notes after them.", "structure": {"cell": {"a": 9.516, "c": 4.745}, "sites": [["V", "4b", 0, 0.5, 0.25], ["V", "16k", 0.0744, 0.2219, 0], ["Ge", "8h", 0.1657, 0.6657, 0], ["Si", "4a", 0, 0, 0.25]], "relaxed_in": "r²SCAN", "starting_structure": "a guess, made by putting other elements into another crystal's structure, and relaxing or resizing it with learned potentials"}, "values": {"neel_temperature_K": 279, "mean_field_temperature_K": 400, "curie_weiss_temperature_K": -474, "model_keeps_the_order": true, "magnon_bandwidth_meV": 385, "fastest_magnon_speed_km_per_s": 140, "slowest_magnon_speed_km_per_s": 110, "mean_spins_with_what_they_induce_μB": {"V2": 0.65}, "chief_couplings": [{"pair": "V2–V2", "distance_Å": 2.74, "neighbours": 1, "spins": "opposed", "J_meV": -21.8}, {"pair": "V2–V2", "distance_Å": 2.76, "neighbours": 2, "spins": "opposed", "J_meV": -29.4}, {"pair": "V2–V2", "distance_Å": 3.09, "neighbours": 2, "spins": "opposed", "J_meV": -7.0}, {"pair": "V2–V2", "distance_Å": 3.15, "neighbours": 2, "spins": "parallel", "J_meV": -11.8}, {"pair": "V2–V2", "distance_Å": 4.13, "neighbours": 2, "spins": "parallel", "J_meV": 4.7}, {"pair": "V2–V2", "distance_Å": 4.45, "neighbours": 1, "spins": "parallel", "J_meV": 5.7}, {"pair": "V2–V2", "distance_Å": 4.64, "neighbours": 2, "spins": "opposed", "J_meV": -4.1}]}, "ground_state": {"method": "r²SCAN", "program": "dft", "energy_above_hull_meV_per_atom": 0, "magnetic_order": "antiferromagnetic"}, "notes_on_the_results": {"notes": ["The state that began with all its spins parallel has lost its moments, and lies 6.4 meV per spin above this order in r²SCAN, which is far less than parallel spins do in the model. So its spins don't follow the model, and none of these values can be relied on.", "In this calculation it is a metal.", "All of one atom's couplings add up to: V2 +103 meV. In such a sum each counts as positive where it favours this order. The model fades them out between 12 and 24 Å, and each sum is of the faded ones, though the chief couplings are given whole. In the model, parallel spins lie 113 meV per spin above this order, with the structure held.", "In the model this order is stable against every small turn, so no spiral, canting or other order lies lower.", "Moments this small change their size as they turn, which the model leaves out, so the temperatures may be wrong by a factor of two or more. Couplings that oppose this order cancel 38% of those that favour it. The Monte Carlo's figure is sensitive to errors in that share.", "The magnons are from linear spin-wave theory without anisotropy. The higher magnons would be broadened by the electrons' spin flips. The model holds these small moments at a fixed size, so its magnons may be far off.", "The response is on a k-mesh of 648 points, with a smearing of 0.1 eV.", "A metal's distant couplings converge slowly. In our test on 142 metals of up to 16 atoms, by the force theorem, a k-mesh 1.5 times as fine, with the couplings faded out by 36 Å, changed the mean-field temperature by a median 1%. It changed those stiffnesses and magnon speeds that we would give as values by a median 3%, and one in ten by over 14%, and it reversed the order's stability against small turns in 9 of the metals.", "The remaining notes are on the crystal's structure and ground state.", "DFT often gives a metal weak moments that the real one lacks, so this one's may not be real."]}, "run_times": {"this_property": ["r²SCAN single point (16 atoms, 81 k-points, spin-polarised, light settings): 56 s on 4 vCPUs (Intel Xeon).", "r²SCAN single point with exchange couplings (16 atoms, 648 k-points, spin-polarised): 29 min on 16 vCPUs (Intel Xeon).", "UppASD, classical Heisenberg Monte Carlo temperature scan with the model's ground state and spin waves (8 spins and 8,672 couplings per cell, supercells of some thousands of spins): 11 min on 4 vCPUs (AMD EPYC).", "Together these used 8.6 vCPU-hours."]}}